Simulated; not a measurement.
{"material": "Cmcm Sr₂Ta₂O₇(010) on Fm-3m CaS(100)", "family": "junctions of semiconductors and insulators", "design": {"substrate": "CaS", "film": "Sr2Ta2O7", "fit": 1}, "method": "One abrupt interface between two stoichiometric slabs in vacuum, at 0 K, with the film strained to the substrate. Indices are on the axes of each space group's standard setting. Each crystal was relaxed beforehand in r²SCAN+rVV10 in VASP. The learned potential PET-MAD ranked its faces and endings, and with D3 chose the arrangement, and but for magnetic metals and some other magnets set the film's thinning and inner displacements and each slab's far face, which DFT holds as they are. r²SCAN+rVV10 in our DFT code (PAW, 480 eV, dipole correction) relaxed up to 6 Å on each side of the interface, and the same atoms of each slab alone, for up to three pairs of endings. The values are those of the pair with the highest work of separation less the cost of its two cuts, which is the potential's less what the bare slabs gain in DFT. Band edges are those of the unstrained bulk crystals in HSE06, plus any spin–orbit shift from r²SCAN in VASP, lined up by the atoms' potentials in each slab's middle, and followed to the interface along any field there.", "check_against_measurements": {"summary": "The valence offsets were compared with published measurements on 103 pairs, whatever face was measured, and the conduction offsets on 40, many of them derived from measured gaps. They were 0.91 and 0.93 eV off (root mean square). Half of the valence offsets were within 0.38 eV, but 19 missed by over 1 eV, and the worst by 3.9 eV. Sorted afterwards, those with a face that is said to be made neutral by a partly filled plane, or with a warning of a field, did no better than predicting no change, and those with a gap of over 6 eV were about 1.2 eV off. The work and the dipole are unchecked. About a fifth of the library was added after this comparison: most of its magnets, ordered alloys and semimetals, every crystal of over 24 atoms, and those with Pr, Nd or a noble gas.", "properties": {"valence offset": {"bar": "missed, with a mean error in a change of 0.92 eV, against a bar of 0.35 and 1.76 for predicting no change", "least_change_taken_as_resolved": "0.95 eV"}, "conduction offset": {"bar": "missed, with a mean error in a change of 0.70 eV, against a bar of 0.35 and 1.42 for predicting no change", "least_change_taken_as_resolved": "0.95 eV"}}}, "known_limit": "Our DFT code often warns that a k-mesh, which is shifted off Γ, lacks the crystal's symmetry. For 107 bulk crystals with that warning, the HSE06 gaps were within 0.1 eV of VASP's. Its effect on the slabs is untested.", "warnings": ["Nothing tests how far the two crystals would react in time, or whether this interface could be grown. Other faces, endings or oxygen contents can give very different values."], "substrate": {"formula": "CaS", "space_group": "Fm-3m", "lattice_lengths_A": [5.684, 5.684, 5.684], "face": "(100)", "cells_in_the_ending": 1, "outer_planes_before_relaxing": "CaS, CaS at 2.8 Å", "on_the_relaxed_bare_face": "each element's outermost atom lies at a depth of 0.0 Å for S and 0.1 Å for Ca", "hse06_gap_eV": 3.4, "r2scan_rvv10_gap_without_spin_orbit_coupling_eV": 2.75, "spin_orbit_coupling_included": false, "bare_ionisation_energy_eV": 5.45, "bare_electron_affinity_eV": 2.06}, "film": {"formula": "Sr2Ta2O7", "space_group": "Cmcm", "lattice_lengths_A": [3.955, 27.185, 5.689], "face": "(010)", "cells_in_the_ending": 1, "outer_planes_before_relaxing": "SrO₂, TaO at 1.6 Å", "on_the_relaxed_bare_face": "each element's outermost atom lies at a depth of 0.0 Å for Sr, 0.1 Å for O and 1.4 Å for Ta", "note": "The lattice lengths are the unstrained crystal's, and the bare levels the strained film's.", "hse06_gap_eV": 4.36, "r2scan_rvv10_gap_without_spin_orbit_coupling_eV": 3.43, "spin_orbit_coupling_included": true, "bare_ionisation_energy_eV": 7.06, "bare_electron_affinity_eV": 2.7}, "fit": "3 cells of Sr₂Ta₂O₇(010) on 4 of CaS(100), with [001] along [001], in 64.6 Å² and 188 atoms; the film is strained by −0.1% and −4.2% in the plane and +1.9% along its normal", "values": {"valence_offset_eV": -1.71, "conduction_offset_eV": -0.75, "work_of_separation_J_per_m2": 0.64, "shortest_distance_across_A": 2.43, "interface_dipole_eV": -0.11, "alignment": "staggered (type II), with the lower conduction edge in Sr₂Ta₂O₇ and the higher valence edge in CaS"}, "standard_errors": {}, "definitions": {"valence_offset_eV": "The film's valence edge less the substrate's.", "conduction_offset_eV": "The film's conduction edge less the substrate's.", "work_of_separation_J_per_m2": "The energy to part the interface into two relaxed slabs, with the film still strained.", "shortest_distance_across_A": "The shortest distance between an atom of the substrate and one of the film.", "interface_dipole_eV": "How far joining raises the film's levels against the substrate's, from where a common vacuum level puts them."}, "search": ["the learned potential PET-MAD, with D3's dispersion, relaxed 32 placings, and has a work of separation of 0.68 J/m² for this one", "CaS ends, before relaxing and in one cell of its face, in CaS, CaS at 2.8 Å", "Sr₂Ta₂O₇ ends, before relaxing and in one cell of its face, in SrO₂, TaO at 1.6 Å"], "other_endings": [], "bonding": "shortest distance across 2.43 Å (O–Ca, the film's atom first); contacts within 1.17 times their covalent radii and 0.7 Å of both atoms' shortest: O–Ca 4.6 per nm² at 2.43–2.65 Å, Sr–S 4.6 per nm² at 2.94–3.42 Å, Sr–Ca 1.5 per nm² at 3.42 Å", "structure": {"cell_A": [[4.019, 4.019, 0.0], [-8.039, 8.039, 0.0], [0.0, 0.0, 60.48]], "symbols": "Ca S Ca S Ca S Ca S Ca S Ca S Ca S Ca S Ca S Ca S Ca S Ca S Ca S Ca S Ca S Ca S Ca S Ca S Ca S Ca S Ca S Ca S Ca S Ca S Ca S Ca S Ca S Ca S Sr O O Ta O O O Ta Sr O O O O Sr Ta O O O Ta O O Sr Sr O O Ta O O O Ta Sr O O O O Sr Ta O O O Ta O O Sr Sr O O Ta O O O Ta Sr O O O O Sr Ta O O O Ta O O Sr Sr O O Ta O O O Ta Sr O O O O Sr Ta O O O Ta O O Sr Sr O O Ta O O O Ta Sr O O O O Sr Ta O O O Ta O O Sr Sr O O Ta O O O Ta Sr O O O O Sr Ta O O O Ta O O Sr", "substrate_atoms": 56, "positions_from_the_learned_potential_A": [[-4.02, 4.02, 7.87], [-2.01, 6.03, 7.78], [-2.01, 6.03, 10.62], [0.0, 8.04, 10.66], [0.0, 8.04, 13.48], [-2.01, 6.03, 13.48], [-2.01, 6.03, 16.32], [0.0, 8.04, 16.32], [0.0, 8.04, 19.17], [-2.01, 6.03, 19.17], [-1.98, 6.04, 21.96], [-4.01, 4.05, 21.96], [-3.93, 4.11, 24.64], [-1.94, 6.08, 24.76], [-4.02, 8.04, 7.87], [-6.03, 6.03, 7.78], [-6.03, 6.03, 10.62], [-4.02, 8.04, 10.66], [-4.02, 8.04, 13.48], [-6.03, 6.03, 13.48], [-2.01, 10.05, 16.32], [-4.02, 8.04, 16.32], [-4.02, 8.04, 19.17], [-6.03, 6.03, 19.17], [-2.06, 10.06, 22.02], [-4.03, 8.01, 22.01], [-4.07, 7.93, 24.84], [-2.08, 9.99, 24.87], [-8.04, 8.04, 7.87], [-6.03, 10.05, 7.78], [-6.03, 10.05, 10.62], [-4.02, 12.06, 10.66], [0.0, 0.0, 13.48], [2.01, 2.01, 13.48], [2.01, 2.01, 16.32], [0.0, 0.0, 16.32], [0.0, 0.0, 19.17], [-6.03, 10.05, 19.17], [2.02, 2.03, 22.05], [0.01, 0.02, 22.01], [0.03, 0.12, 24.9], [-5.94, 10.09, 24.84], [0.0, 4.02, 7.87], [-2.01, 2.01, 7.78], [-2.01, 2.01, 10.62], [0.0, 4.02, 10.66], [-0.0, 4.02, 13.48], [-2.01, 2.01, 13.48], [2.01, 6.03, 16.32], [-0.0, 4.02, 16.32], [-0.0, 4.02, 19.17], [-2.01, 2.01, 19.17], [2.02, 6.0, 22.03], [-0.01, 4.02, 22.02], [-0.03, 3.97, 24.94], [1.94, 6.02, 24.86], [-4.24, 6.34, 52.09], [-6.58, 6.68, 52.7], [-4.58, 8.68, 52.68], [-3.56, 9.69, 51.57], [-2.22, 8.36, 51.11], [-6.58, 6.68, 49.83], [-4.56, 8.7, 49.82], [-5.57, 7.69, 48.58], [-2.22, 8.36, 48.5], [-4.23, 6.35, 48.3], [-6.58, 6.68, 47.06], [-4.57, 8.69, 47.06], [-4.9, 11.04, 45.82], [-6.91, 9.03, 45.63], [-3.56, 9.7, 45.52], [-6.55, 6.72, 44.31], [-4.59, 8.66, 44.31], [-6.91, 9.03, 43.01], [-5.57, 7.68, 42.66], [-6.51, 6.73, 41.35], [-4.63, 8.64, 41.35], [-4.9, 11.03, 41.09], [-5.57, 7.69, 39.17], [-1.28, 9.31, 38.91], [-3.16, 7.4, 38.91], [-2.22, 8.36, 37.61], [-3.56, 9.7, 37.25], [-7.94, 7.99, 35.96], [-5.88, 10.07, 35.96], [-4.23, 6.35, 34.75], [-3.56, 9.7, 34.63], [-5.57, 7.69, 34.45], [-5.24, 5.34, 33.21], [-3.23, 7.35, 33.21], [-3.49, 9.77, 31.96], [-5.59, 7.66, 31.81], [-2.2, 8.38, 31.66], [-5.04, 5.33, 30.54], [-3.35, 7.52, 30.4], [-5.83, 7.42, 29.1], [-4.21, 6.36, 28.78], [0.2, 0.22, 27.34], [-5.73, 10.13, 27.95], [-3.35, 9.88, 27.69], [-6.92, 9.02, 52.09], [-1.22, 1.32, 52.7], [0.77, 3.32, 52.68], [1.79, 4.33, 51.57], [-4.9, 11.04, 51.11], [-1.22, 1.32, 49.83], [0.8, 3.35, 49.82], [-0.21, 2.33, 48.58], [-4.9, 11.04, 48.5], [-6.91, 9.03, 48.3], [-1.22, 1.32, 47.06], [0.79, 3.33, 47.06], [0.46, 5.68, 45.82], [-1.55, 3.67, 45.63], [1.8, 4.34, 45.52], [-1.19, 1.36, 44.31], [0.77, 3.3, 44.31], [-1.55, 3.67, 43.01], [-0.21, 2.33, 42.66], [-1.15, 1.37, 41.35], [0.73, 3.28, 41.35], [0.46, 5.67, 41.09], [-0.21, 2.33, 39.17], [-3.96, 11.99, 38.91], [-5.84, 10.08, 38.91], [-4.9, 11.04, 37.61], [1.8, 4.34, 37.25], [-2.58, 2.63, 35.96], [-0.53, 4.71, 35.96], [-6.91, 9.03, 34.75], [1.8, 4.34, 34.63], [-0.21, 2.33, 34.45], [-7.92, 8.02, 33.21], [-5.9, 10.03, 33.21], [1.83, 4.37, 31.98], [-0.22, 2.32, 31.81], [-4.94, 11.0, 31.68], [-4.08, 11.96, 30.3], [-6.05, 9.87, 30.6], [-0.34, 2.2, 29.17], [-6.9, 9.02, 28.77], [1.22, 6.79, 27.86], [-0.45, 4.34, 27.39], [1.88, 4.45, 28.28], [-1.56, 3.66, 52.09], [-3.9, 4.0, 52.7], [-1.91, 6.0, 52.68], [-0.89, 7.01, 51.57], [0.46, 5.68, 51.11], [-3.9, 4.0, 49.83], [-1.88, 6.03, 49.82], [-2.89, 5.01, 48.58], [0.46, 5.68, 48.5], [-1.55, 3.67, 48.3], [-3.9, 4.0, 47.06], [-1.89, 6.01, 47.06], [-2.22, 8.36, 45.82], [-4.23, 6.35, 45.63], [-0.88, 7.02, 45.52], [-3.87, 4.04, 44.31], [-1.91, 5.98, 44.31], [-4.23, 6.35, 43.01], [-2.89, 5.0, 42.66], [-3.83, 4.05, 41.35], [-1.95, 5.96, 41.35], [-2.22, 8.35, 41.09], [-2.89, 5.01, 39.17], [1.4, 6.63, 38.91], [-0.49, 4.72, 38.91], [0.46, 5.68, 37.61], [-0.88, 7.02, 37.25], [-5.26, 5.31, 35.96], [-3.21, 7.39, 35.96], [-1.55, 3.67, 34.75], [-0.88, 7.02, 34.63], [-2.89, 5.01, 34.45], [-2.56, 2.66, 33.21], [-0.55, 4.67, 33.21], [-0.99, 6.91, 31.91], [-2.85, 5.06, 31.83], [0.49, 5.71, 31.68], [-2.5, 2.86, 30.58], [-0.3, 4.62, 30.34], [-2.52, 5.37, 29.09], [-1.54, 3.7, 28.78], [-5.03, 5.07, 27.77], [-3.57, 7.46, 27.42], [-1.14, 6.73, 27.52]], "relaxed_positions_A": [[-4.02, 4.02, 7.87], [-2.01, 6.03, 7.78], [-2.01, 6.03, 10.62], [0.0, 8.04, 10.66], [0.0, 8.04, 13.48], [-2.01, 6.03, 13.48], [-2.01, 6.03, 16.32], [0.0, 8.04, 16.32], [0.0, 8.04, 19.17], [-2.01, 6.03, 19.17], [-1.98, 6.04, 21.95], [-4.0, 4.04, 21.96], [-3.94, 4.1, 24.65], [-1.95, 6.08, 24.75], [-4.02, 8.04, 7.87], [-6.03, 6.03, 7.78], [-6.03, 6.03, 10.62], [-4.02, 8.04, 10.66], [-4.02, 8.04, 13.48], [-6.03, 6.03, 13.48], [-2.01, 10.05, 16.32], [-4.02, 8.04, 16.32], [-4.02, 8.04, 19.17], [-6.03, 6.03, 19.17], [-2.05, 10.05, 22.0], [-4.03, 8.01, 22.02], [-4.07, 7.93, 24.86], [-2.07, 9.99, 24.86], [-8.04, 8.04, 7.87], [-6.03, 10.05, 7.78], [-6.03, 10.05, 10.62], [-4.02, 12.06, 10.66], [0.0, 0.0, 13.48], [2.01, 2.01, 13.48], [2.01, 2.01, 16.32], [0.0, 0.0, 16.32], [0.0, 0.0, 19.17], [-6.03, 10.05, 19.17], [2.03, 2.03, 22.04], [0.02, 0.02, 22.01], [0.07, 0.11, 24.88], [-5.94, 10.12, 24.86], [0.0, 4.02, 7.87], [-2.01, 2.01, 7.78], [-2.01, 2.01, 10.62], [0.0, 4.02, 10.66], [0.0, 4.02, 13.48], [-2.01, 2.01, 13.48], [2.01, 6.03, 16.32], [0.0, 4.02, 16.32], [0.0, 4.02, 19.17], [-2.01, 2.01, 19.17], [2.02, 5.99, 22.02], [-0.02, 4.01, 22.02], [-0.07, 3.96, 24.92], [1.94, 5.98, 24.88], [-4.24, 6.34, 52.11], [-6.58, 6.68, 52.71], [-4.58, 8.68, 52.69], [-3.56, 9.69, 51.58], [-2.22, 8.36, 51.13], [-6.58, 6.68, 49.84], [-4.56, 8.71, 49.83], [-5.57, 7.69, 48.6], [-2.22, 8.36, 48.52], [-4.23, 6.35, 48.31], [-6.58, 6.68, 47.07], [-4.57, 8.69, 47.07], [-4.9, 11.04, 45.83], [-6.91, 9.03, 45.65], [-3.56, 9.7, 45.53], [-6.55, 6.72, 44.33], [-4.59, 8.66, 44.33], [-6.91, 9.03, 43.03], [-5.57, 7.68, 42.67], [-6.51, 6.73, 41.37], [-4.63, 8.64, 41.37], [-4.9, 11.03, 41.1], [-5.57, 7.69, 39.19], [-1.28, 9.31, 38.93], [-3.16, 7.4, 38.93], [-2.22, 8.36, 37.62], [-3.56, 9.7, 37.27], [-7.94, 7.99, 35.97], [-5.89, 10.07, 35.97], [-4.23, 6.35, 34.76], [-3.56, 9.7, 34.65], [-5.57, 7.69, 34.46], [-5.24, 5.34, 33.23], [-3.23, 7.35, 33.22], [-3.5, 9.77, 31.99], [-5.6, 7.65, 31.81], [-2.21, 8.38, 31.67], [-5.05, 5.33, 30.55], [-3.35, 7.53, 30.42], [-5.82, 7.43, 29.13], [-4.22, 6.36, 28.79], [0.27, 0.21, 27.3], [-5.71, 10.15, 28.0], [-3.34, 9.88, 27.71], [-6.92, 9.02, 52.11], [-1.22, 1.33, 52.71], [0.77, 3.32, 52.69], [1.79, 4.33, 51.58], [-4.9, 11.04, 51.13], [-1.22, 1.32, 49.84], [0.8, 3.35, 49.83], [-0.21, 2.33, 48.6], [-4.9, 11.04, 48.52], [-6.91, 9.03, 48.31], [-1.22, 1.32, 47.07], [0.79, 3.33, 47.07], [0.46, 5.68, 45.83], [-1.55, 3.67, 45.65], [1.8, 4.34, 45.53], [-1.19, 1.36, 44.33], [0.77, 3.3, 44.33], [-1.55, 3.67, 43.03], [-0.21, 2.33, 42.67], [-1.15, 1.37, 41.37], [0.73, 3.28, 41.37], [0.46, 5.67, 41.1], [-0.21, 2.33, 39.19], [-3.96, 11.99, 38.93], [-5.84, 10.08, 38.93], [-4.9, 11.04, 37.62], [1.8, 4.34, 37.27], [-2.58, 2.63, 35.97], [-0.53, 4.71, 35.97], [-6.91, 9.03, 34.76], [1.79, 4.34, 34.65], [-0.21, 2.33, 34.46], [-7.92, 8.02, 33.23], [-5.91, 10.03, 33.22], [1.84, 4.38, 32.01], [-0.23, 2.31, 31.81], [-4.94, 11.0, 31.68], [-4.03, 11.96, 30.34], [-6.05, 9.87, 30.62], [-0.39, 2.16, 29.15], [-6.9, 9.03, 28.79], [1.18, 6.82, 27.88], [-0.48, 4.33, 27.38], [1.92, 4.49, 27.96], [-1.56, 3.66, 52.11], [-3.9, 4.0, 52.71], [-1.91, 6.0, 52.69], [-0.89, 7.01, 51.58], [0.46, 5.68, 51.13], [-3.9, 4.0, 49.84], [-1.88, 6.03, 49.83], [-2.89, 5.01, 48.6], [0.46, 5.68, 48.52], [-1.55, 3.67, 48.31], [-3.9, 4.0, 47.07], [-1.89, 6.01, 47.07], [-2.22, 8.36, 45.83], [-4.23, 6.35, 45.65], [-0.88, 7.02, 45.53], [-3.87, 4.04, 44.33], [-1.91, 5.98, 44.33], [-4.23, 6.35, 43.03], [-2.89, 5.01, 42.67], [-3.83, 4.05, 41.37], [-1.95, 5.96, 41.37], [-2.22, 8.35, 41.1], [-2.89, 5.01, 39.19], [1.4, 6.63, 38.93], [-0.49, 4.72, 38.93], [0.46, 5.68, 37.62], [-0.88, 7.02, 37.27], [-5.26, 5.31, 35.97], [-3.21, 7.39, 35.97], [-1.55, 3.67, 34.76], [-0.88, 7.02, 34.65], [-2.89, 5.01, 34.46], [-2.56, 2.66, 33.23], [-0.55, 4.67, 33.22], [-0.99, 6.91, 31.93], [-2.85, 5.06, 31.83], [0.49, 5.7, 31.68], [-2.52, 2.86, 30.59], [-0.33, 4.6, 30.37], [-2.53, 5.37, 29.11], [-1.54, 3.69, 28.8], [-5.03, 5.07, 27.78], [-3.58, 7.46, 27.42], [-1.17, 6.73, 27.52]], "largest_force_eV_per_A": 0.065}, "run_times": ["structure search with the learned potential PET-MAD and D3 (188 atoms): 425 s on 16 vCPUs (AMD EPYC).", "r²SCAN+rVV10 potentials and edges of a bulk crystal in our DFT code, 2 runs (2 to 22 atoms): 4 to 7 s each on 16 vCPUs (AMD EPYC).", "HSE06 band edges of a bulk crystal in our DFT code (2 atoms): 10 s on 16 vCPUs (Intel Xeon).", "HSE06 band edges of a bulk crystal in our DFT code (22 atoms): 16 s on 60 vCPUs (Intel Xeon).", "r²SCAN+rVV10 relaxation of a slab in our DFT code, 3 runs (56 to 188 atoms): 43 to 671 s each on 16 vCPUs (AMD EPYC, Intel Xeon).", "r²SCAN+rVV10 single point of a slab in our DFT code, 3 runs (56 to 188 atoms): 22 to 217 s each on 16 vCPUs (AMD EPYC, Intel Xeon)."]}